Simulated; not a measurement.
{"series": "Adsorption of compounds of Zr on Si(111), with one Cl on each top Si atom", "what_changes": "the ligands", "about": "These values are gathered from the members' own records, and the series may have further members that aren't given here. A pair of members is compared in the methods that have both. The methods disagree on it if two put it in opposite orders, each by more than any stated margin, and it's otherwise too close to tell if one is within that margin. Signs are counted likewise. A percentage is null where the mean size is within the margin. Agreement between methods doesn't show that they're right.", "quantities": [{"quantity": "adsorption energy, in eV", "methods_and_checks": ["Plane-wave PAW DFT, with one adsorbate in a periodic slab's cell. A learned potential proposed the poses, r²SCAN+rVV10 relaxed the best, and the other functionals took its lowest structure, which they relaxed again on metals and left as it was elsewhere, so another form may be lower in them. Each value is for the lowest structure found in which the adsorbate stays whole, counted from the clean slab and the free adsorbate, and is negative for binding. A member that reacted in every start, or in effect in its lowest structure, is missing. Reactions weren't searched for and no barrier was calculated, so a member with no remark on a lower product may be only metastable too. Members can also differ in their cell, as each one's coverage shows, and unlike surfaces in their slab's thickness and in how fully they're ended."], "members": [{"member": "ZrCl4", "note": "0.9 per nm²; no bond to the surface; its class is unchecked against measurements", "r²SCAN+rVV10": -0.34, "rev-vdW-DF2": -0.3, "RPBE-D3": -0.31, "HSE06-D3": -0.46, "ωB97M-V": -0.39}, {"member": "Zr(NMe2)4", "note": "0.9 per nm²; no bond to the surface; its class is unchecked against measurements; its own record has a doubt", "r²SCAN+rVV10": -0.63, "rev-vdW-DF2": -0.58, "RPBE-D3": -0.62, "HSE06-D3": -0.68}, {"member": "ZrCp(NMe2)3", "note": "0.9 per nm²; no bond to the surface; its class is unchecked against measurements; its own record has a doubt", "r²SCAN+rVV10": -0.61, "rev-vdW-DF2": -0.56, "RPBE-D3": -0.58, "HSE06-D3": -0.66}, {"member": "Zr(NEtMe)4", "note": "0.7 per nm²; no bond to the surface; its class is unchecked against measurements; its own record has a doubt. ", "r²SCAN+rVV10": -0.69, "rev-vdW-DF2": -0.66, "RPBE-D3": -0.66, "HSE06-D3": -0.77}], "agreement": {"margin": 0.05, "all methods": {"on_each_member's_sign": {"agree": 4, "disagree": 0}, "on_each_pair's_order": {"agree": 4, "disagree": 0, "too_close_to_tell": 2}}, "rev-vdW-DF2 against r²SCAN+rVV10": {"on_each_member's_sign": {"agree": 4, "disagree": 0}, "on_each_pair's_order": {"agree": 5, "disagree": 0, "too_close_to_tell": 1}, "mean_difference": 0.0425, "mean_absolute_difference_as_percent_of_the_mean_size": 7.5, "mean_absolute_difference_in_changes_between_members_as_percent_of_their_mean_size": 6.5}, "RPBE-D3 against r²SCAN+rVV10": {"on_each_member's_sign": {"agree": 4, "disagree": 0}, "on_each_pair's_order": {"agree": 4, "disagree": 0, "too_close_to_tell": 2}, "mean_difference": 0.025, "mean_absolute_difference_as_percent_of_the_mean_size": 4.4, "mean_absolute_difference_in_changes_between_members_as_percent_of_their_mean_size": 5.6}, "HSE06-D3 against r²SCAN+rVV10": {"on_each_member's_sign": {"agree": 4, "disagree": 0}, "on_each_pair's_order": {"agree": 5, "disagree": 0, "too_close_to_tell": 1}, "mean_difference": -0.075, "mean_absolute_difference_as_percent_of_the_mean_size": 13.2, "mean_absolute_difference_in_changes_between_members_as_percent_of_their_mean_size": 22.4}}}]}